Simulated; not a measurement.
{"reaction": "PtCl2(CO) + Cl2 → PtCl4(CO)", "what": "Oxidative addition in the gas: the metal inserts into the Cl–Cl bond of Cl2.", "about": "One reaction of two uncharged molecules in the gas. The first is a precursor for atomic layer or chemical vapour deposition, a fragment of one or the product of its earlier exchanges, and the other a co-reactant, etchant, by-product or radical that it may meet. Such reactions run where doses overlap, and are only analogues of those on a surface. The reaction was listed by rule, so the same pair may react faster in another way, and its molecules may never have been made. Each is taken as a monomer, though some, such as BH3 and many of Al's, dimerise. Formulas show which atoms are joined, and no multiple bonds.", "method": {"program": "PySCF 2.15.1, in Gaussian basis sets with density fitting. Elements beyond Kr have scalar-relativistic core potentials, and lighter ones no relativity.", "search": "The learned potential OrbMol-v2 searched each molecule's shapes, conformers and spins. It sought the path from random guesses with the bonds half made, and by drawing the free molecules together, and followed each saddle down on both sides. Isomers of one complex are taken to interconvert freely.", "structures": "The lowest few forms of each molecule and the lowest path's saddles were relaxed in ωB97X-D3(BJ), in def2-TZVP with def2-SVP on C and H. So were that path's intermediates, and the reactants' complex and the deepest one where the potential binds them by over 34 kJ/mol, in one whole spin. That functional also gave the harmonic vibrations (by finite differences), the dipoles, the Mayer bond orders and the Hirshfeld charges, whose free atoms are spherical, spin-restricted Hartree–Fock ones.", "energies": "Single points on those structures in def2-TZVPD, with no counterpoise correction. ωB97M-V is the main method, and each molecule has the spin that is lowest in it. Open shells are unrestricted, and so is a singlet saddle, pair's complex or molecule with a partly filled d shell, where ωB97X-D3(BJ) finds that lower. Those states were tested for stability only in that functional, from which the others start. The d⁰ molecules of Cr, Ru and Os were tested too, unless a doubt says otherwise, but are taken as open shells only where all four functionals prefer that by 8 kJ/mol or more, since exact exchange favours it. Other singlet molecules are restricted and untested. r²SCAN has no exact exchange, and usually puts barriers too low. Spin–orbit coupling is left out, but for the levels of free O, OH and halogen atoms, which are from separate first-order PBE0 runs in our DFT code.", "CCSD(T)": "On restricted Hartree–Fock orbitals with a frozen core, in def2-TZVPP, plus MP2's change on going to def2-QZVPP. It isn't extrapolated to a complete basis. Transition metals' outer s and p shells, and the d shells of Ga to Br and In to I, are correlated in these valence bases with no counterpoise correction, which overbinds their saddles and complexes (by up to 26 kJ/mol, or 39%, in a few tests in MP2).", "thermal_terms": "Ideal gases at 1 bar, of rigid rotors with unscaled harmonic vibrations, each in one conformer. The entropy of modes under about 100 cm⁻¹ is damped by Grimme's formula. All the methods share these terms.", "rates": "Transition-state theory from the free reactants over each saddle, with Eckart's tunnelling. That is in series with their meeting, as hard spheres 5 Å across, and with the products' parting, by detailed balance with such a meeting (or for a single product, with its falling apart at kT/h). They're forward rates, in the limit of high pressure, with any complex in a steady state. An error of 10 kJ/mol changes one eightfold at 300 °C. The shared entropies' error can be tenfold too, and isn't in the spread."}, "known_errors": ["Against measurements on small molecules, ωB97M-V missed three of our five marks. Its reaction enthalpies are off by 7 kJ/mol on average (8%) in 27 cases with no transition metal, which passed, and by 20 (24%) in 14 with one, which missed. Its 16 rates of abstraction are off threefold on average, which passed. Its 12 other rates are off twentyfold, and their changes between like cases by 106%, which missed. The worst are its only two of transition metals: Ti(NMe2)4 with NH3 is ten million times too slow, for no known reason, and Fe(CO)4 with H2, which changes spin, 20,000 times too fast. Its 20 activation energies are off by 7 kJ/mol (42%), which missed. In that order CCSD(T), which lacks that Ti case, is off by 6%, 16%, elevenfold, eightfold and 21%. Four more cases have no calculated rate. Nearly all the rates are of silanes and germanes, and none is of Mo, W, Ru, Rh or Ir, nor of an exchange between centres, a silylation, an addition to an oxo or a transfer of O.", "In 47 random cases with a rate, most of them small, a separate search from other random starts gave one over ten times higher in 1 (2%), by 300,000 times, and over ten times lower in 2.", "DFT refines only the potential's lowest saddle for a stage, unless that fails. "], "molecules": {"PtCl2(CO)": {"spin": "singlet", "charges_e": ["Pt +0.41"], "dipole_D": 1.05, "symmetry_number": 2}, "Cl2": {"spin": "singlet", "reacting_bonds": ["Cl–Cl 1.98 Å, order 1.10"], "charges_e": ["Cl -0.00"], "dipole_D": 0.0, "symmetry_number": 2}, "PtCl4(CO)": {"spin": "singlet", "reacting_bonds": ["Pt–Cl 2.29 Å, order 0.82", "Pt–Cl 2.23 Å, order 0.98"], "charges_e": ["Pt +0.54"], "dipole_D": 3.77, "symmetry_number": 1}}, "the_parted_bond_in_the_product": "Cl–Cl 3.31 Å, order 0.04", "reaction_enthalpy_at_298_K_kJ_mol": {"ωB97M-V": -39.3, "PW6B95-D3(BJ)": -43.0, "PBE0-D3(BJ)": -47.1, "r²SCAN-D4": -72.7, "CCSD(T)": -53.1, "range": "33.4 kJ/mol, 65% of their mean size", "signs": "agree"}, "of_which_zero_point_kJ_mol": 4.2, "reaction_entropy_at_298_K_J_mol_K": -149.4, "ωB97M-V_reaction_free_energy_at_1_bar_kJ_mol": {"100 °C": 16.8, "200 °C": 32.1, "300 °C": 47.2, "400 °C": 62.2}, "paths": [{"whole_spin": "singlet", "tries": 192, "path": "The lowest found. A lower one may exist.", "stages": [{"saddle_between": "the reactants' complex and the product, by descents in DFT", "imaginary_mode_cm-1": "424i", "enthalpy_over_the_free_reactants_at_298_K_kJ_mol": {"ωB97M-V": 35.0, "PBE0-D3(BJ)": 21.9, "r²SCAN-D4": 0.2, "range": "34.8 kJ/mol, 183% of their mean size", "signs": "too near zero to tell"}, "of_which_zero_point_kJ_mol": 2.2, "entropy_at_298_K_J_mol_K": -156.8, "parting": ["Cl–Cl 2.28 Å, order 0.69"], "forming": ["Pt–Cl 2.32 Å, order 0.60", "Pt–Cl 2.58 Å, order 0.41"], "charge_on_the_first_reactants_atoms_e": -0.08, "spin_on_them": -0.36, "structure_Å": "Pt 0.00 0.00 0.00; C -1.01 0.00 -1.59; O -1.62 -0.02 -2.54; Cl 1.80 -0.84 -1.16; Cl -1.75 1.02 1.08; Cl 1.21 -0.09 1.98; Cl -0.01 -1.99 1.64"}], "lowest_complexes_found": [{"what": "the reactants' complex", "enthalpy_over_the_free_reactants_at_298_K_kJ_mol": {"ωB97M-V": -75.5, "PW6B95-D3(BJ)": -71.2, "PBE0-D3(BJ)": -74.6, "r²SCAN-D4": -76.2, "range": "5.0 kJ/mol, 7% of their mean size", "signs": "agree"}, "entropy_at_298_K_J_mol_K": -143.7, "parting": ["Cl–Cl 1.98 Å, order 1.08"], "forming": ["Pt–Cl 2.40 Å, order 0.40", "Pt–Cl 3.65 Å, order 0.00"], "charge_on_the_first_reactants_atoms_e": -0.22}]}], "rates": {"°C": [100, 200, 300, 400], "log10_rate_constant_cm3_per_molecule_and_s": {"ωB97M-V": [-19.5, -18.3, -17.5, -16.9], "PBE0-D3(BJ)": [-17.6, -16.8, -16.3, -15.9], "r²SCAN-D4": [-14.6, -14.5, -14.3, -14.2], "range": [4.9, 3.8, 3.2, 2.7]}, "ωB97M-V_log10_chance_per_collision": [-9.9, -8.8, -8.0, -7.5], "ωB97M-V_limited_at_300_°C_by": "a saddle", "ωB97M-V_tunnelling_factor_at_the_highest_saddle": [1.1, 1.1, 1.1, 1.0]}, "doubts": ["A single product has to lose its energy in collisions, so at a reactor's low pressure the rate can be far lower, or the product may fall apart in another way.", "Some of these results are doubtful; see the notes after them."], "notes_on_the_results": {"doubts": ["The singlet saddle mixes spins (⟨S²⟩ is 0.33 in ωB97M-V, for 0), so one determinant describes it poorly, and nothing was projected out.", "The singlet saddle didn't converge in PW6B95-D3(BJ)."]}, "run_times": ["search over shapes, conformers and spins, with the learned potential OrbMol-v2, 3 runs (2 to 7 atoms): 12 to 35 s each on 4 vCPUs (AMD EPYC, Intel Xeon).", "ωB97X-D3(BJ) relaxations and vibrations, and single points in four functionals, in PySCF, 2 runs (5 to 7 atoms): 673 to 3,364 s each on 16 vCPUs (AMD EPYC).", "ωB97X-D3(BJ) relaxations and vibrations, and single points in four functionals, in PySCF (2 atoms): 15 s on 4 vCPUs (Intel Xeon).", "search for a reaction's path, with the learned potential OrbMol-v2, 2 runs (7 atoms): 117 to 215 s each on 16 vCPUs (AMD EPYC, Intel Xeon).", "ωB97X-D3(BJ) saddle search and vibrations, and single points in four functionals, in PySCF (7 atoms): 3,753 s on 8 vCPUs (AMD EPYC).", "ωB97X-D3(BJ) relaxation of a complex, its vibrations, and single points in four functionals, in PySCF (7 atoms): 381 s on 8 vCPUs (AMD EPYC).", "CCSD(T) in a triple-zeta basis, and MP2 in that and a quadruple-zeta one, in PySCF (5 atoms): 563 s on 8 vCPUs (AMD EPYC).", "CCSD(T) in a triple-zeta basis, and MP2 in that and a quadruple-zeta one, in PySCF (2 atoms): 20 s on 4 vCPUs (AMD EPYC).", "CCSD(T) in a triple-zeta basis, and MP2 in that and a quadruple-zeta one, in PySCF (7 atoms): 1,131 s on 16 vCPUs (AMD EPYC)."]}